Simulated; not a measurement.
{"property": "ideal strength in uniaxial strain", "host": "Ru", "host_structure": "fcc", "load": "uniaxial strain normal to (1 1 0)", "series": ["Ideal strengths of fcc Ru", "The ideal strength of fcc crystals in uniaxial strain normal to (1 1 0)"], "definition": "The crystal is stretched along z, the normal to (1 1 0), with that plane's lattice held, as in a film on a rigid substrate. Its atoms relax, and its planes may slide. The x axis is along [0 0 1]. The ideal strength is the first peak of the true stress against the engineering strain, along a path that keeps the cell's periodicity and the symmetry that the load leaves. It is an upper bound for a crystal with no defects, and real ones usually fail far below it.", "method": "r²SCAN, PBEsol and RPBE each relaxed the crystal and followed its own path, in VASP 6.6.1 (a patched build), in a cell of 1 atom with 19,683 k-points and Methfessel–Paxton smearing of 0.16 eV. All values are from plane waves to 600 eV and the PAW dataset Ru_sv_GW. Stresses were corrected for the basis's Pulay stress. An optimiser of ours relaxed whatever the load's symmetry leaves free, until what was left should change the stress by about 1% or 0.02 GPa, though a point, even the peak, can be some 6% high where the crystal is about to give way. A fall of under 2% or 0.12 GPa isn't counted as a peak. The peak is the highest calculated point, so its strain can be off by half a step, and its stress can be about 2% low. The runs had no spin. r²SCAN's path was tested near its highest stress, and further back if it was unstable there. The test took the phonons by finite displacements (Phonopy), at the 32 wavevectors of a supercell of 32 atoms with 216 k-points, and long waves in every direction from the elastic constants under that stress. It misses instabilities at other wavevectors, and any that has healed by that strain. Wavevectors are in the conventional cell's reciprocal vectors. There is no spin–orbit coupling, zero-point motion or temperature.", "known_errors": "Values of this sort haven't been checked against measurements. In a sample of cases, a finer k-mesh with less smearing moved most peaks by under 1%, but several metals' by up to 7%. Where a curve pauses, the mesh can also decide whether that pause counts as the first peak, and so change the value severalfold. Single points in a second code, our DFT code, on the same structures gave most peak stresses within 2%, and all over 1 GPa within 6%. A metal's first slope is less certain than its peak. ", "doubts": ["Some of these results are doubtful; see the notes after them."], "peak_stress_GPa": {"r2SCAN": 53.7, "PBEsol": 55.3, "RPBE": 46.6}, "agreement": "The methods span 8.7 GPa, or 17% of their mean size.", "strain_at_the_peak_percent": {"r2SCAN": 21.0, "PBEsol": 21.0, "RPBE": 21.0}, "how_the_path_ends": {"r2SCAN, PBEsol and RPBE": "The stress passes through a smooth peak."}, "earlier_instability": "In r²SCAN the path becomes unstable at about 4.4% strain and 22.5 GPa, which is 42% of its highest stress, by a soft phonon at q = (1, 0, 0). Beyond that the crystal would leave this path. It may fail there, or turn into a less symmetric form that carries more, which wasn't followed.", "peak_stress_over_modulus_under_this_load_r2SCAN": 0.085, "unstrained_crystal": {"space_group": "Fm-3m (225)", "conventional_cell_to_which_the_indices_refer": {"r2SCAN": {"a_ang": 3.785}, "PBEsol": {"a_ang": 3.769}, "RPBE": {"a_ang": 3.829}}, "modulus_under_this_load_from_the_elastic_constants_r2SCAN_GPa": 630, "the_same_from_a_parabola_through_the_path's_first_three_points_r2SCAN_GPa": 627, "structure_r2SCAN": {"cell_ang": [[1.892, -1.338, 1.338], [1.892, 1.338, 1.338], [0.0, 0.0, 2.676]], "atoms_ang": ["Ru 0.000 0.000 0.000"]}}, "path_r2SCAN": {"columns": ["strain_percent", "stress_GPa", "energy_meV_per_atom", "volume_change_percent", "the_Ru–Ru_bond_that_stretches_most_ang"], "rows": ["0.0 | 0.0 | 0.0 | 0.0 | 2.676", "1.2 | 7.17 | 3.5 | 1.2 | 2.708", "3.0 | 16.6 | 21.6 | 3.0 | 2.757", "6.0 | 29.2 | 80.1 | 6.0 | 2.837", "9.0 | 38.6 | 166.4 | 9.0 | 2.917", "12.0 | 45.3 | 273.1 | 12.0 | 2.997", "15.0 | 49.8 | 394.0 | 15.0 | 3.078", "18.0 | 52.5 | 523.8 | 18.0 | 3.158", "21.0 | 53.7 | 658.7 | 21.0 | 3.238", "24.0 | 53.4 | 794.8 | 24.0 | 3.319", "27.0 | 52.0 | 928.7 | 27.0 | 3.399"]}, "tests_of_stability_r2SCAN": {"columns": ["strain_percent", "lowest_phonon", "stiffness_of_the_softest_long_wave_GPa"], "rows": ["3.0 | 2.14 THz at q = (1, 0, 0) | 110.7", "6.0 | 2.27i THz at q = (1, 0, 0) | 96.3", "12.0 | 4.23i THz at q = (1, 0, 0) | 73.9", "18.0 | 5.06i THz at q = (1, 0, 0) | 23.0"]}, "path_PBEsol_strain_percent_and_stress_GPa": "0.0 0.0; 1.2 7.37; 3.0 17.0; 6.0 30.0; 9.0 39.7; 12.0 46.6; 15.0 51.3; 18.0 54.1; 21.0 55.3; 24.0 55.0; 27.0 53.7", "path_RPBE_strain_percent_and_stress_GPa": "0.0 0.01; 1.2 6.34; 3.0 14.6; 6.0 25.7; 9.0 33.9; 12.0 39.7; 15.0 43.5; 18.0 45.7; 21.0 46.6; 24.0 46.2; 27.0 45.0", "at_the_highest_stress_r2SCAN": {"space_group": "Immm (71)", "stresses_xx_yy_zz_yz_xz_xy_GPa_tension_positive": [28.9, 16.8, 53.7, 0.0, 0.0, 0.0], "bonds_in_the_cell_with_their_lengths_unstrained_and_here_ang": ["1 Ru–Ru: 2.68 to 3.24", "4 Ru–Ru: 2.68 to 2.83", "1 Ru–Ru: 2.68 to 2.68"], "structure": {"cell_ang": [[1.892, -1.338, 1.619], [1.892, 1.338, 1.619], [0.0, 0.0, 3.238]], "atoms_ang": ["Ru 0.000 0.000 0.000"]}}, "notes_on_the_results": {"doubts": ["At the highest stress, r²SCAN has a state with moments of up to 0.97 μB that is 60.4 meV an atom lower. On the same structure its stress is about 34.6 GPa, against 53.7 without spin."]}, "run_times": ["r²SCAN relaxation of the crystal, in VASP (1 atoms): 188 s on 16 vCPUs (AMD EPYC).", "r²SCAN relaxations along the path, in VASP (1 atoms): 838 s on 16 vCPUs (AMD EPYC).", "r²SCAN single point at the peak, and a trial of moments, in VASP (1 atoms): 320 s on 16 vCPUs (AMD EPYC).", "r²SCAN phonons and stiffness of the unstrained crystal, in VASP (32 atoms): 2,394 s on 32 vCPUs (AMD EPYC).", "r²SCAN phonons and stiffness of the strained crystal, in VASP, 4 runs (32 atoms): 4,176 to 11,133 s each on 32 vCPUs (AMD EPYC, Intel Xeon).", "PBEsol relaxation of the crystal, in VASP (1 atoms): 27 s on 16 vCPUs (AMD EPYC).", "PBEsol relaxations along the path, in VASP (1 atoms): 278 s on 16 vCPUs (AMD EPYC).", "RPBE relaxation of the crystal, in VASP (1 atoms): 34 s on 16 vCPUs (AMD EPYC).", "RPBE relaxations along the path, in VASP (1 atoms): 361 s on 16 vCPUs (AMD EPYC)."]}